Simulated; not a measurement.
{"series": "Reactions of TaH3(CH3O)2 in the gas: exchange at Ta–CH3O", "what_changes": "the other molecule", "about": "These values are gathered from the members' own records, and the series may have further members that aren't given here. A pair of members is compared in the methods that have both. The methods disagree on it if two put it in opposite orders, each by more than any stated margin, and it's otherwise too close to tell if one is within that margin. Signs are counted likewise. A percentage is null where the mean size is within the margin. Agreement between methods doesn't show that they're right.", "quantities": [{"quantity": "the reaction's enthalpy at 298 K, in kJ/mol", "methods_and_checks": ["Single points in def2-TZVPD in PySCF, on ωB97X-D3(BJ) structures (or in a few cases ωB97X-V's) that the learned potential OrbMol-v2 proposed, with harmonic thermal terms. Each is one reaction of free molecules in the gas, which was listed by rule, and the pair may react faster in another way. Against measurements on small molecules, ωB97M-V missed three of our five marks. Its reaction enthalpies are off by 7 kJ/mol on average (8%) in 27 cases with no transition metal, which passed, and by 20 (24%) in 14 with one, which missed. Its 16 rates of abstraction are off threefold on average, which passed. Its 12 other rates are off twentyfold, and their changes between like cases by 106%, which missed. The worst are its only two of transition metals: Ti(NMe2)4 with NH3 is ten million times too slow, for no known reason, and Fe(CO)4 with H2, which changes spin, 20,000 times too fast. Its 20 activation energies are off by 7 kJ/mol (42%), which missed. In that order CCSD(T), which lacks that Ti case, is off by 6%, 16%, elevenfold, eightfold and 21%. Four more cases have no calculated rate. Nearly all the rates are of silanes and germanes, and none is of Mo, W, Ru, Rh or Ir, nor of an exchange between centres, a silylation, an addition to an oxo or a transfer of O."], "members": [{"member": "TaH3(CH3O)2 + AlH3 → TaH4(CH3O) + AlH2(CH3O)", "note": "Its own record has doubts.", "ωB97M-V": 70.9, "PW6B95-D3(BJ)": 72.9, "PBE0-D3(BJ)": 72.0, "r²SCAN-D4": 70.3}, {"member": "TaH3(CH3O)2 + BH3 → TaH4(CH3O) + BH2OCH3", "note": "Its own record has doubts.", "ωB97M-V": 52.4, "PW6B95-D3(BJ)": 50.8, "PBE0-D3(BJ)": 49.1, "r²SCAN-D4": 52.9}, {"member": "TaH3(CH3O)2 + H2 → TaH4(CH3O) + CH3OH", "ωB97M-V": 200.0, "PW6B95-D3(BJ)": 203.1, "PBE0-D3(BJ)": 194.9, "r²SCAN-D4": 207.3}, {"member": "TaH3(CH3O)2 + SiH4 → TaH4(CH3O) + SiH3OCH3", "ωB97M-V": 124.2, "PW6B95-D3(BJ)": 128.2, "PBE0-D3(BJ)": 126.6, "r²SCAN-D4": 128.2}], "agreement": {"margin": 4.0, "all methods": {"on_each_member's_sign": {"agree": 4, "disagree": 0}, "on_each_pair's_order": {"agree": 6, "disagree": 0}}, "PW6B95-D3(BJ) against ωB97M-V": {"on_each_member's_sign": {"agree": 4, "disagree": 0}, "on_each_pair's_order": {"agree": 6, "disagree": 0}, "mean_difference": 1.87, "mean_absolute_difference_as_percent_of_the_mean_size": 2.4, "mean_absolute_difference_in_changes_between_members_as_percent_of_their_mean_size": 3.6}, "PBE0-D3(BJ) against ωB97M-V": {"on_each_member's_sign": {"agree": 4, "disagree": 0}, "on_each_pair's_order": {"agree": 6, "disagree": 0}, "mean_difference": -1.23, "mean_absolute_difference_as_percent_of_the_mean_size": 2.7, "mean_absolute_difference_in_changes_between_members_as_percent_of_their_mean_size": 5.4}, "r²SCAN-D4 against ωB97M-V": {"on_each_member's_sign": {"agree": 4, "disagree": 0}, "on_each_pair's_order": {"agree": 6, "disagree": 0}, "mean_difference": 2.8, "mean_absolute_difference_as_percent_of_the_mean_size": 2.8, "mean_absolute_difference_in_changes_between_members_as_percent_of_their_mean_size": 5.5}}}, {"quantity": "the enthalpy of the fastest path's highest saddle over the free reactants at 298 K, in kJ/mol", "methods_and_checks": ["Single points in def2-TZVPD in PySCF, on ωB97X-D3(BJ) structures (or in a few cases ωB97X-V's) that the learned potential OrbMol-v2 proposed, with harmonic thermal terms. Each is one reaction of free molecules in the gas, which was listed by rule, and the pair may react faster in another way. Against measurements on small molecules, ωB97M-V missed three of our five marks. Its reaction enthalpies are off by 7 kJ/mol on average (8%) in 27 cases with no transition metal, which passed, and by 20 (24%) in 14 with one, which missed. Its 16 rates of abstraction are off threefold on average, which passed. Its 12 other rates are off twentyfold, and their changes between like cases by 106%, which missed. The worst are its only two of transition metals: Ti(NMe2)4 with NH3 is ten million times too slow, for no known reason, and Fe(CO)4 with H2, which changes spin, 20,000 times too fast. Its 20 activation energies are off by 7 kJ/mol (42%), which missed. In that order CCSD(T), which lacks that Ti case, is off by 6%, 16%, elevenfold, eightfold and 21%. Four more cases have no calculated rate. Nearly all the rates are of silanes and germanes, and none is of Mo, W, Ru, Rh or Ir, nor of an exchange between centres, a silylation, an addition to an oxo or a transfer of O."], "members": [{"member": "TaH3(CH3O)2 + AlH3 → TaH4(CH3O) + AlH2(CH3O)", "note": "Its own record has doubts.", "ωB97M-V": -75.8, "PW6B95-D3(BJ)": -89.9, "PBE0-D3(BJ)": -87.6, "r²SCAN-D4": -91.6}, {"member": "TaH3(CH3O)2 + H2 → TaH4(CH3O) + CH3OH", "ωB97M-V": 142.7, "PW6B95-D3(BJ)": 147.2, "PBE0-D3(BJ)": 132.9, "r²SCAN-D4": 137.2}, {"member": "TaH3(CH3O)2 + SiH4 → TaH4(CH3O) + SiH3OCH3", "ωB97M-V": 50.4, "PW6B95-D3(BJ)": 48.3, "PBE0-D3(BJ)": 45.9, "r²SCAN-D4": 48.4}], "agreement": {"margin": 4.0, "all methods": {"on_each_member's_sign": {"agree": 3, "disagree": 0}, "on_each_pair's_order": {"agree": 3, "disagree": 0}}, "PW6B95-D3(BJ) against ωB97M-V": {"on_each_member's_sign": {"agree": 3, "disagree": 0}, "on_each_pair's_order": {"agree": 3, "disagree": 0}, "mean_difference": -3.9, "mean_absolute_difference_as_percent_of_the_mean_size": 7.7, "mean_absolute_difference_in_changes_between_members_as_percent_of_their_mean_size": 8.5}, "PBE0-D3(BJ) against ωB97M-V": {"on_each_member's_sign": {"agree": 3, "disagree": 0}, "on_each_pair's_order": {"agree": 3, "disagree": 0}, "mean_difference": -8.7, "mean_absolute_difference_as_percent_of_the_mean_size": 9.7, "mean_absolute_difference_in_changes_between_members_as_percent_of_their_mean_size": 3.3}, "r²SCAN-D4 against ωB97M-V": {"on_each_member's_sign": {"agree": 3, "disagree": 0}, "on_each_pair's_order": {"agree": 3, "disagree": 0}, "mean_difference": -7.77, "mean_absolute_difference_as_percent_of_the_mean_size": 8.7, "mean_absolute_difference_in_changes_between_members_as_percent_of_their_mean_size": 6.3}}}]}